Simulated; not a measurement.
{"subject": "Diffusion of H as an interstitial, at charge +1, along the Σ5 (310)[001] symmetric tilt boundary of Si (diamond)", "series": ["Interstitials diffusing along the Σ5 (310)[001] symmetric tilt boundary of Si (diamond), in which the moving element or its charge changes", "Diffusion of H as an interstitial, at charge +1, along grain boundaries of Si (diamond), in which the boundary changes"], "method": "Plane-wave PAW r²SCAN, at a cutoff of 510 eV, with no spin–orbit coupling, zero-point energy, tunnelling or entropy. The periodic cell has 144 sites and one defect, 10.2 Å from its images. Its size is fixed, as are the atoms at its second boundary, 15.6 Å away. The perfect crystal's cell has 216 sites, and meshes that are about as dense. A learned potential proposed the defect's forms and the hops between them, some of several atoms at once, within about 4.5 Å of the boundary. An optimiser of ours then relaxed on r²SCAN's forces the forms that might be lowest, and the forms and saddles of the lowest routes, aiming at 0.03 eV/Å, on 6 k-points and with a Gaussian smearing of 0.01 eV. Those runs had no spin. Each relaxed hop was traced from end to end, in steps that move no atom by more than about 0.7 Å, so a short one may have no points but its ends and its top. No frequencies were calculated. Each energy is a single point on 6 k-points, with a search for lower electronic states, extrapolated from a smearing of 0.01 eV. In the hybrids that search is the program's lighter one. The other methods are such single points on r²SCAN's deciding structures, on 6 k-points, scaled to their own volume of Si: HSE06 (480 eV, lengths × 0.999), DD-PBE0 (480 eV, lengths × 1.0024) and PBEsol (480 eV, lengths × 0.9978). Lengths, charges and moments are r²SCAN's. DD-PBE0 is a dielectric-dependent hybrid, whose share of exact exchange, 0.085, is one over r²SCAN's electronic permittivity of the host. The cell's charge is fixed, on a uniform background, with no correction for its images. Levels are means over the k-points, counted from the perfect crystal's valence edge. One with little share near the defect is the host's. The cell's charge bends the bands, and so shifts them by tenths of an eV or more. A route is a chain of hops that carries H on without end, at least partly along the named direction, and its migration barrier is its highest point over that defect's lowest form. Each migration barrier counts from the lowest state in its own cell, so where the boundary binds the mover it can have a higher one than the crystal and still carry more.", "known_errors": "In random cases with a gap, a second search, twice as hard and on another potential, changed the easiest direction's value by 0.14 eV on average (10% of the mean value), and by over 0.1 eV in 2 of 12, and the other direction's by 0.05 eV on average (3% of the mean value), and by over 0.1 eV in 1 of 10. In tests, mostly of metals' grain boundaries, a new search in a cell of about twice the area changed the easiest direction's value by 0.15 eV on average (8% of the mean value), and by over 0.1 eV in 7 of 12, and the other direction's by 0.13 eV on average (6% of the mean value), and by over 0.1 eV in 3 of 11. One ordered boundary or interface at 0 K isn't a real one, which is more disordered and has many routes.", "lab_check": "Too few measurements could be compared to pass or fail our migration barriers in semiconductors. The mean error of r²SCAN was 1.39 eV for 5 activation energies of guests in polycrystalline Si, two of them of one guest (51% of their size, with 4 of ours too low). A dopant's measured one includes the cost of forming the defect that carries it, which a migration barrier doesn't. Counted instead from the dopant on its site, as we did only afterwards, As's two values are 30 and 33% too low.", "clean_boundary": {"method": "r²SCAN", "crystal": "diamond", "sigma": 5, "disorientation_deg": 36.87, "energy_J_m2": 0.403, "excess_volume_A": 0.14, "work_of_separation_J_m2": 2.89, "roomiest_hole_radius_A": 2.53, "roomiest_hole_radius_in_the_bulk_A": 2.36, "repeat_in_coincidence_cells": 1, "found_by": "A search of 964 trials on interatomic potentials, ranked by the learned PET-MAD, varied the grains' slide, the boundary's number of atoms and its repeat, at the crystal's composition. r²SCAN relaxed the lowest candidates, and this is the lowest of those that ended soundly, or the simplest that ties with it."}, "gap_of_the_perfect_crystal_eV": {"r²SCAN": 0.77, "HSE06": 1.14, "DD-PBE0": 0.99, "PBEsol": 0.47}, "in_the_perfect_crystal": [{"defect": "H as an interstitial", "searched": {"PET-MAD": {"starts": 51, "forms": 2, "paths": 15}, "r²SCAN": {"forms": 1, "paths": 1, "further_tops_looked_at": 2}}, "forms": [{"form": "A", "H": {"neighbours_A": {"Si": [1.58, 1.59]}, "next_atom_beyond_those_A": 3.04, "Voronoi_volume_A3": 18.4, "Bader_charge_e": -0.77}, "levels": {"r²SCAN": {"highest_filled": {"eV": -0.17, "share_near_the_defect": 0.02}, "lowest_empty": {"eV": 0.74, "share_near_the_defect": 0.39}}, "HSE06": {"highest_filled": {"eV": -0.17, "share_near_the_defect": 0.02}, "lowest_empty": {"eV": 1.13, "share_near_the_defect": 0.36}}}, "over_the_lowest_form_eV": {"r²SCAN": 0.0}}], "main_hops": [{"hop": 1, "between_forms": ["A", "A"], "atoms_that_move_A": [["H", 1.96]], "H_at_the_top": {"neighbours_A": {"Si": [1.57, 1.99, 1.99]}, "next_atom_beyond_those_A": 3.03, "Voronoi_volume_A3": 14.7, "Bader_charge_e": -0.7}, "levels": {"r²SCAN": {"highest_filled": {"eV": -0.17, "share_near_the_defect": 0.04}, "lowest_empty": {"eV": 0.72, "share_near_the_defect": 0.47}}, "HSE06": {"highest_filled": {"eV": -0.17, "share_near_the_defect": 0.04}, "lowest_empty": {"eV": 1.1, "share_near_the_defect": 0.45}}}, "top_over_its_two_ends_eV": {"r²SCAN": [0.48, 0.48]}, "top_over_the_lowest_form_eV": {"r²SCAN": 0.48}}], "lowest_route_in_any_direction": {"hops_in_a_repeat": 2, "repeat_A": 3.85, "highest_hop": 1, "migration_barrier_eV": {"r²SCAN": 0.48, "HSE06": 0.5, "DD-PBE0": 0.46, "PBEsol": 0.31}}}], "at_the_boundary": [{"defect": "H as an interstitial", "searched": {"PET-MAD": {"starts": 130, "forms": 42, "paths": 446}, "r²SCAN": {"forms": 24, "paths": 13, "further_tops_looked_at": 143}}, "forms": [{"form": "A", "H": {"height_A": 0.6, "neighbours_A": {"Si": [1.63, 1.66]}, "next_atom_beyond_those_A": 2.96, "Voronoi_volume_A3": 18.6}, "levels": {"r²SCAN": {"highest_filled": {"eV": -0.41, "share_near_the_defect": 0.01}, "lowest_empty": {"eV": 0.58, "share_near_the_defect": 0.52}}, "HSE06": {"highest_filled": {"eV": -0.41, "share_near_the_defect": 0.01}, "lowest_empty": {"eV": 0.96, "share_near_the_defect": 0.51}}}, "over_the_lowest_form_eV": {"r²SCAN": 0.0}}, {"form": "B", "H": {"height_A": 0.97, "neighbours_A": {"Si": [1.61, 1.63]}, "next_atom_beyond_those_A": 2.81, "Voronoi_volume_A3": 17.5}, "levels": {"r²SCAN": {"highest_filled": {"eV": -0.41, "share_near_the_defect": 0.01}, "lowest_empty": {"eV": 0.71, "share_near_the_defect": 0.4}}}, "over_the_lowest_form_eV": {"r²SCAN": 0.21}}, {"form": "C", "H": {"height_A": 1.72, "neighbours_A": {"Si": [1.61, 1.63]}, "next_atom_beyond_those_A": 2.74, "Voronoi_volume_A3": 17.0}, "levels": {"r²SCAN": {"highest_filled": {"eV": -0.4, "share_near_the_defect": 0.01}, "lowest_empty": {"eV": 0.67, "share_near_the_defect": 0.4}}}, "over_the_lowest_form_eV": {"r²SCAN": 0.26}}, {"form": "D", "H": {"height_A": 1.43, "neighbours_A": {"Si": [1.62, 1.65]}, "next_atom_beyond_those_A": 2.95, "Voronoi_volume_A3": 19.2}, "levels": {"r²SCAN": {"highest_filled": {"eV": -0.38, "share_near_the_defect": 0.01}, "lowest_empty": {"eV": 0.72, "share_near_the_defect": 0.37}}}, "over_the_lowest_form_eV": {"r²SCAN": 0.27}}, {"form": "E", "H": {"height_A": 0.28, "neighbours_A": {"Si": [1.59, 1.64]}, "next_atom_beyond_those_A": 2.67, "Voronoi_volume_A3": 17.6, "Bader_charge_e": -0.78}, "levels": {"r²SCAN": {"highest_filled": {"eV": -0.41, "share_near_the_defect": 0.01}, "lowest_empty": {"eV": 0.85, "share_near_the_defect": 0.26}}}, "over_the_lowest_form_eV": {"r²SCAN": 0.33}}, {"form": "F", "H": {"height_A": 2.78, "neighbours_A": {"Si": [1.59, 1.64]}, "next_atom_beyond_those_A": 2.71, "Voronoi_volume_A3": 16.7}, "levels": {"r²SCAN": {"highest_filled": {"eV": -0.38, "share_near_the_defect": 0.0}, "lowest_empty": {"eV": 0.78, "share_near_the_defect": 0.32}}}, "over_the_lowest_form_eV": {"r²SCAN": 0.34}}, {"form": "G", "H": {"height_A": 0.36, "neighbours_A": {"Si": [1.61, 1.63]}, "next_atom_beyond_those_A": 2.89, "Voronoi_volume_A3": 17.9, "Bader_charge_e": -0.76}, "levels": {"r²SCAN": {"highest_filled": {"eV": -0.41, "share_near_the_defect": 0.01}, "lowest_empty": {"eV": 0.73, "share_near_the_defect": 0.37}}}, "over_the_lowest_form_eV": {"r²SCAN": 0.35}}, {"form": "H", "H": {"height_A": 2.2, "neighbours_A": {"Si": [1.59, 1.63]}, "next_atom_beyond_those_A": 2.62, "Voronoi_volume_A3": 16.2}, "levels": {"r²SCAN": {"highest_filled": {"eV": -0.37, "share_near_the_defect": 0.0}, "lowest_empty": {"eV": 0.83, "share_near_the_defect": 0.28}}}, "over_the_lowest_form_eV": {"r²SCAN": 0.36}}, {"form": "I", "H": {"height_A": 1.85, "neighbours_A": {"Si": [1.58, 1.58]}, "next_atom_beyond_those_A": 2.79, "Voronoi_volume_A3": 17.4}, "levels": {"r²SCAN": {"highest_filled": {"eV": -0.39, "share_near_the_defect": 0.01}, "lowest_empty": {"eV": 0.81, "share_near_the_defect": 0.33}}}, "over_the_lowest_form_eV": {"r²SCAN": 0.45}}], "main_hops": [{"hop": 1, "between_forms": ["B", "G"], "atoms_that_move_A": [["H", 1.81]], "H_at_the_top": {"height_A": 1.21, "neighbours_A": {"Si": [1.62, 1.94, 2.04]}, "next_atom_beyond_those_A": 2.85, "Voronoi_volume_A3": 15.8}, "levels": {"r²SCAN": {"highest_filled": {"eV": -0.41, "share_near_the_defect": 0.01}, "lowest_empty": {"eV": 0.79, "share_near_the_defect": 0.37}}}, "top_over_its_two_ends_eV": {"r²SCAN": [0.47, 0.32]}, "top_over_the_lowest_form_eV": {"r²SCAN": 0.67}}, {"hop": 2, "between_forms": ["C", "D"], "atoms_that_move_A": [["H", 1.88]], "H_at_the_top": {"height_A": 2.17, "neighbours_A": {"Si": [1.63, 1.87, 2.13]}, "next_atom_beyond_those_A": 2.84, "Voronoi_volume_A3": 15.8, "Bader_charge_e": -0.64}, "levels": {"r²SCAN": {"highest_filled": {"eV": -0.39, "share_near_the_defect": 0.01}, "lowest_empty": {"eV": 0.8, "share_near_the_defect": 0.4}}}, "top_over_its_two_ends_eV": {"r²SCAN": [0.41, 0.41]}, "top_over_the_lowest_form_eV": {"r²SCAN": 0.67}}, {"hop": 3, "between_forms": ["E", "I"], "atoms_that_move_A": [["H", 1.6]], "H_at_the_top": {"height_A": 0.99, "neighbours_A": {"Si": [1.58, 1.9, 2.11]}, "next_atom_beyond_those_A": 2.85, "Voronoi_volume_A3": 16.0}, "levels": {"r²SCAN": {"highest_filled": {"eV": -0.41, "share_near_the_defect": 0.01}, "lowest_empty": {"eV": 0.78, "share_near_the_defect": 0.38}}}, "top_over_its_two_ends_eV": {"r²SCAN": [0.37, 0.24]}, "top_over_the_lowest_form_eV": {"r²SCAN": 0.7}}, {"hop": 4, "between_forms": ["F", "H"], "atoms_that_move_A": [["H", 2.37]], "H_at_the_top": {"height_A": 3.25, "neighbours_A": {"Si": [1.58, 1.93, 2.01]}, "next_atom_beyond_those_A": 2.94, "Voronoi_volume_A3": 14.4}, "levels": {"r²SCAN": {"highest_filled": {"eV": -0.37, "share_near_the_defect": 0.01}, "lowest_empty": {"eV": 0.8, "share_near_the_defect": 0.44}}}, "top_over_its_two_ends_eV": {"r²SCAN": [0.36, 0.35]}, "top_over_the_lowest_form_eV": {"r²SCAN": 0.71}}, {"hop": 5, "between_forms": ["E", "G"], "atoms_that_move_A": [["H", 2.23]], "H_at_the_top": {"height_A": 0.32, "neighbours_A": {"Si": [1.63, 1.88, 1.96]}, "next_atom_beyond_those_A": 2.98, "Voronoi_volume_A3": 16.6, "Bader_charge_e": -0.63}, "levels": {"r²SCAN": {"highest_filled": {"eV": -0.41, "share_near_the_defect": 0.02}, "lowest_empty": {"eV": 0.65, "share_near_the_defect": 0.51}}, "HSE06": {"highest_filled": {"eV": -0.4, "share_near_the_defect": 0.02}, "lowest_empty": {"eV": 1.02, "share_near_the_defect": 0.5}}}, "top_over_its_two_ends_eV": {"r²SCAN": [0.45, 0.43]}, "top_over_the_lowest_form_eV": {"r²SCAN": 0.78}}, {"hop": 6, "between_forms": ["E", "G"], "atoms_that_move_A": [["H", 2.23]], "H_at_the_top": {"height_A": 0.32, "neighbours_A": {"Si": [1.63, 1.88, 1.97]}, "next_atom_beyond_those_A": 2.97, "Voronoi_volume_A3": 16.6, "Bader_charge_e": -0.62}, "levels": {"r²SCAN": {"highest_filled": {"eV": -0.41, "share_near_the_defect": 0.02}, "lowest_empty": {"eV": 0.65, "share_near_the_defect": 0.51}}, "HSE06": {"highest_filled": {"eV": -0.4, "share_near_the_defect": 0.02}, "lowest_empty": {"eV": 1.02, "share_near_the_defect": 0.51}}}, "top_over_its_two_ends_eV": {"r²SCAN": [0.45, 0.43]}, "top_over_the_lowest_form_eV": {"r²SCAN": 0.78}}, {"hop": 7, "between_forms": ["H", "I"], "atoms_that_move_A": [["H", 2.04]], "H_at_the_top": {"height_A": 1.31, "neighbours_A": {"Si": [1.59, 1.94, 1.96]}, "next_atom_beyond_those_A": 2.81, "Voronoi_volume_A3": 14.8, "Bader_charge_e": -0.61}, "levels": {"r²SCAN": {"highest_filled": {"eV": -0.37, "share_near_the_defect": 0.01}, "lowest_empty": {"eV": 0.61, "share_near_the_defect": 0.55}}, "HSE06": {"highest_filled": {"eV": -0.36, "share_near_the_defect": 0.01}, "lowest_empty": {"eV": 0.98, "share_near_the_defect": 0.55}}}, "top_over_its_two_ends_eV": {"r²SCAN": [0.47, 0.37]}, "top_over_the_lowest_form_eV": {"r²SCAN": 0.82}}], "lowest_route_along_[001]": {"hops_in_a_repeat": 5, "repeat_A": {"[001]": 5.44, "[1-30]": 0.0}, "highest_hop": 7, "migration_barrier_eV": {"r²SCAN": 0.82, "HSE06": 0.82, "DD-PBE0": 0.77, "PBEsol": 0.6}}, "lowest_route_along_[1-30]": {"hops_in_a_repeat": 14, "repeat_A": {"[001]": 0.0, "[1-30]": 8.61}, "highest_hop": 6, "migration_barrier_eV": {"r²SCAN": 0.78, "HSE06": 0.79, "DD-PBE0": 0.73, "PBEsol": 0.57}}}], "result": {"in the perfect crystal": {"migration_barrier_eV": {"r²SCAN": 0.48, "HSE06": 0.5, "DD-PBE0": 0.46, "PBEsol": 0.31}}, "along [001]": {"migration_barrier_eV": {"r²SCAN": 0.82, "HSE06": 0.82, "DD-PBE0": 0.77, "PBEsol": 0.6}}, "along [1-30]": {"migration_barrier_eV": {"r²SCAN": 0.78, "HSE06": 0.79, "DD-PBE0": 0.73, "PBEsol": 0.57}}, "easiest_direction_less_the_perfect_crystal_eV": {"r²SCAN": 0.3, "HSE06": 0.29, "DD-PBE0": 0.27, "PBEsol": 0.26}, "agreement": "The methods agree on the sign. In r²SCAN, HSE06, DD-PBE0 and PBEsol the migration barrier is higher along the boundary. They span 0.04 eV, or 13% of the largest. A charged cell gives no segregation energy, so this doesn't say whether the boundary carries more or less than the crystal. A barrier can be higher only because the defect is bound.", "log10_rates": {"about": "The common logarithm of (kT/h) exp(−E/kT), per second, with that migration barrier as E. The prefactor is assumed, and entropies and correlation are left out, so it may be off by a few powers of ten. It's for a defect that is already there.", "at_400_C": {"easiest direction": {"r²SCAN": 7.3, "HSE06": 7.2, "DD-PBE0": 7.7, "PBEsol": 8.9, "spread": 1.7}, "perfect crystal": {"r²SCAN": 9.6, "HSE06": 9.4, "DD-PBE0": 9.7, "PBEsol": 10.8, "spread": 1.4}}, "at_1000_C": {"easiest direction": {"r²SCAN": 10.3, "HSE06": 10.3, "DD-PBE0": 10.5, "PBEsol": 11.2, "spread": 0.9}, "perfect crystal": {"r²SCAN": 11.5, "HSE06": 11.4, "DD-PBE0": 11.6, "PBEsol": 12.2, "spread": 0.8}}}}, "structures": {"of": "H as an interstitial, at the boundary, relaxed in r²SCAN", "cell_A": [[5.4442, 8.6081, 0.0], [-5.4442, 8.6081, 0.0], [0.0, 0.0, 31.271]], "boundary_at_z_A": 15.64, "symbols": "Si Si Si Si Si Si Si Si Si Si Si Si Si Si Si Si Si Si Si Si Si Si Si Si Si Si Si Si Si Si Si Si Si Si Si Si Si Si Si Si Si Si Si Si Si Si Si Si Si Si Si Si Si Si Si Si Si Si Si Si Si Si Si Si Si Si Si Si Si Si Si Si Si Si Si Si Si Si Si Si Si Si Si Si Si Si Si Si Si Si Si Si Si Si Si Si Si Si Si Si Si Si Si Si Si Si Si Si Si Si Si Si Si Si Si Si Si Si Si Si Si Si Si Si Si Si Si Si Si Si Si Si Si Si Si Si Si Si Si Si Si Si Si Si H", "lowest_form_A": [[4.72, 3.43, 0.38], [2.91, 1.88, 0.91], [3.71, 5.47, 0.99], [5.14, 7.25, 1.69], [1.07, 3.03, 1.89], [4.37, 7.33, 29.38], [0.31, 2.94, 29.58], [1.74, 1.17, 30.28], [2.53, 6.18, 30.36], [0.73, 7.73, 30.89], [4.72, 12.04, 0.38], [2.91, 10.48, 0.91], [3.71, 14.08, 0.99], [5.14, 15.86, 1.69], [1.07, 11.63, 1.89], [4.37, 15.94, 29.38], [0.31, 11.55, 29.58], [1.74, 9.77, 30.28], [2.53, 14.79, 30.36], [0.73, 16.34, 30.89], [3.83, 0.43, 2.55], [2.35, 4.78, 2.74], [1.02, 6.52, 3.51], [5.18, 2.08, 3.57], [2.43, 8.22, 4.31], [3.79, 3.85, 4.36], [5.12, 5.6, 5.21], [1.1, 1.28, 5.28], [3.77, 7.32, 6.06], [2.44, 3.02, 6.1], [1.06, 4.75, 6.92], [5.15, 0.41, 6.96], [2.41, 6.46, 7.8], [3.81, 2.15, 7.81], [5.15, 3.9, 8.65], [1.06, 8.16, 8.69], [2.43, 1.28, 9.5], [3.77, 5.59, 9.54], [1.08, 3.02, 10.32], [5.12, 7.31, 10.41], [3.78, 0.46, 11.25], [2.41, 4.7, 11.28], [5.18, 2.22, 12.04], [1.02, 6.4, 12.1], [2.34, 8.14, 12.88], [3.78, 3.86, 13.03], [1.06, 1.29, 13.74], [5.07, 5.66, 13.87], [3.69, 7.46, 14.65], [2.9, 2.44, 14.72], [4.74, 0.92, 15.24], [0.74, 5.19, 16.0], [2.51, 6.75, 16.54], [1.74, 3.15, 16.62], [0.29, 1.39, 17.32], [4.3, 5.58, 17.56], [1.62, 8.18, 18.21], [3.06, 3.82, 18.42], [4.42, 2.09, 19.16], [0.29, 6.53, 19.26], [3.01, 0.41, 20.0], [1.66, 4.76, 20.05], [0.3, 3.01, 20.87], [4.36, 7.34, 20.9], [1.66, 1.3, 21.74], [3.02, 5.6, 21.77], [4.39, 3.86, 22.58], [0.29, 8.21, 22.62], [3.03, 2.17, 23.47], [1.64, 6.46, 23.46], [0.29, 4.72, 24.3], [4.38, 0.46, 24.35], [3.0, 7.33, 25.17], [1.67, 3.02, 25.21], [4.34, 5.59, 25.99], [0.32, 1.3, 26.06], [1.66, 8.15, 26.91], [3.01, 3.92, 26.96], [0.26, 6.39, 27.7], [4.42, 2.22, 27.76], [3.1, 0.47, 28.53], [1.62, 4.73, 28.72], [3.83, 9.04, 2.55], [2.35, 13.38, 2.74], [1.02, 15.13, 3.51], [5.19, 10.69, 3.57], [2.43, 16.83, 4.31], [3.79, 12.46, 4.36], [5.12, 14.21, 5.21], [1.1, 9.89, 5.28], [3.77, 15.93, 6.07], [2.44, 11.63, 6.1], [1.06, 13.36, 6.92], [5.15, 9.02, 6.96], [2.41, 15.07, 7.8], [3.8, 10.76, 7.8], [5.14, 12.51, 8.64], [1.06, 16.77, 8.69], [2.44, 9.89, 9.51], [3.76, 14.2, 9.54], [1.09, 11.63, 10.33], [5.12, 15.92, 10.4], [3.79, 9.07, 11.26], [2.43, 13.3, 11.3], [5.18, 10.84, 12.05], [1.03, 14.99, 12.11], [2.33, 16.76, 12.88], [3.82, 12.49, 13.06], [1.08, 9.9, 13.72], [5.15, 14.27, 13.92], [3.76, 16.09, 14.58], [2.92, 11.04, 14.71], [4.72, 9.49, 15.24], [0.43, 13.51, 15.95], [2.85, 15.63, 16.66], [1.75, 11.69, 16.62], [0.3, 9.94, 17.35], [4.45, 14.19, 17.56], [1.61, 16.86, 18.24], [3.07, 12.48, 18.37], [4.41, 10.73, 19.14], [0.27, 15.12, 19.18], [3.01, 9.02, 19.96], [1.65, 13.38, 20.02], [0.32, 11.62, 20.86], [4.34, 15.94, 20.95], [1.68, 9.9, 21.72], [3.0, 14.2, 21.77], [4.38, 12.47, 22.59], [0.29, 16.81, 22.61], [3.02, 10.76, 23.47], [1.63, 15.07, 23.47], [0.29, 13.32, 24.31], [4.38, 9.06, 24.34], [3.0, 15.94, 25.16], [1.67, 11.63, 25.21], [4.35, 14.2, 25.99], [0.32, 9.91, 26.07], [1.66, 16.76, 26.91], [3.01, 12.52, 26.96], [0.26, 15.0, 27.7], [4.42, 10.83, 27.76], [3.1, 9.08, 28.53], [1.62, 13.34, 28.72], [1.59, 14.62, 16.23]], "top_of_the_easiest_route_A": [[4.72, 3.43, 0.38], [2.91, 1.88, 0.91], [3.71, 5.47, 0.99], [5.14, 7.25, 1.69], [1.07, 3.03, 1.89], [4.37, 7.33, 29.38], [0.31, 2.94, 29.58], [1.74, 1.17, 30.28], [2.53, 6.18, 30.36], [0.73, 7.73, 30.89], [4.72, 12.04, 0.38], [2.91, 10.48, 0.91], [3.71, 14.08, 0.99], [5.14, 15.86, 1.69], [1.07, 11.63, 1.89], [4.37, 15.94, 29.38], [0.31, 11.55, 29.58], [1.74, 9.77, 30.28], [2.53, 14.79, 30.36], [0.73, 16.34, 30.89], [3.83, 0.43, 2.56], [2.35, 4.78, 2.74], [1.03, 6.52, 3.51], [5.19, 2.08, 3.57], [2.44, 8.22, 4.32], [3.79, 3.85, 4.36], [5.13, 5.6, 5.21], [1.1, 1.28, 5.29], [3.77, 7.32, 6.07], [2.44, 3.03, 6.11], [1.06, 4.76, 6.93], [5.16, 0.41, 6.97], [2.42, 6.46, 7.81], [3.81, 2.16, 7.81], [5.16, 3.9, 8.65], [1.06, 8.17, 8.7], [2.44, 1.28, 9.51], [3.77, 5.6, 9.55], [1.1, 3.03, 10.33], [5.13, 7.32, 10.41], [3.78, 0.46, 11.25], [2.43, 4.7, 11.3], [5.19, 2.21, 12.05], [1.02, 6.4, 12.11], [2.34, 8.14, 12.88], [3.83, 3.88, 13.05], [1.05, 1.27, 13.74], [5.14, 5.66, 13.94], [3.7, 7.43, 14.63], [2.92, 2.39, 14.69], [4.75, 0.87, 15.27], [0.73, 5.24, 16.03], [2.56, 6.76, 16.56], [1.72, 3.08, 16.73], [0.24, 1.3, 17.33], [4.4, 5.61, 17.52], [1.62, 8.19, 18.21], [3.14, 3.87, 18.4], [4.42, 2.09, 19.16], [0.26, 6.53, 19.21], [3.01, 0.4, 19.97], [1.66, 4.76, 20.01], [0.32, 3.0, 20.86], [4.35, 7.33, 20.94], [1.68, 1.29, 21.72], [3.01, 5.59, 21.76], [4.38, 3.86, 22.58], [0.29, 8.2, 22.62], [3.03, 2.15, 23.46], [1.63, 6.46, 23.46], [0.29, 4.71, 24.3], [4.38, 0.45, 24.35], [3.0, 7.33, 25.16], [1.67, 3.02, 25.2], [4.34, 5.59, 25.99], [0.32, 1.3, 26.06], [1.66, 8.15, 26.91], [3.01, 3.92, 26.96], [0.26, 6.39, 27.7], [4.42, 2.22, 27.76], [3.1, 0.47, 28.53], [1.62, 4.73, 28.72], [3.83, 9.04, 2.56], [2.35, 13.38, 2.74], [1.03, 15.13, 3.51], [5.19, 10.69, 3.57], [2.44, 16.83, 4.32], [3.79, 12.46, 4.36], [5.13, 14.21, 5.21], [1.1, 9.89, 5.28], [3.77, 15.93, 6.07], [2.44, 11.63, 6.11], [1.06, 13.36, 6.92], [5.15, 9.02, 6.97], [2.41, 15.07, 7.81], [3.81, 10.76, 7.81], [5.15, 12.51, 8.65], [1.06, 16.77, 8.7], [2.44, 9.9, 9.51], [3.77, 14.2, 9.55], [1.1, 11.64, 10.34], [5.12, 15.92, 10.41], [3.79, 9.07, 11.26], [2.44, 13.31, 11.31], [5.19, 10.84, 12.05], [1.02, 15.0, 12.12], [2.35, 16.75, 12.89], [3.83, 12.49, 13.08], [1.07, 9.9, 13.74], [5.14, 14.29, 13.93], [3.71, 16.06, 14.65], [2.91, 11.05, 14.72], [4.69, 9.48, 15.23], [0.74, 13.79, 16.01], [2.54, 15.34, 16.54], [1.74, 11.75, 16.62], [0.32, 9.98, 17.35], [4.36, 14.18, 17.55], [1.63, 16.78, 18.2], [3.09, 12.43, 18.39], [4.41, 10.69, 19.16], [0.26, 15.14, 19.22], [3.01, 8.99, 19.97], [1.66, 13.37, 20.02], [0.32, 11.62, 20.86], [4.35, 15.94, 20.93], [1.67, 9.9, 21.72], [3.0, 14.2, 21.76], [4.39, 12.47, 22.57], [0.29, 16.81, 22.62], [3.03, 10.76, 23.46], [1.64, 15.07, 23.46], [0.29, 13.32, 24.31], [4.38, 9.06, 24.35], [3.0, 15.94, 25.16], [1.67, 11.63, 25.2], [4.35, 14.19, 25.99], [0.32, 9.91, 26.06], [1.66, 16.76, 26.91], [3.01, 12.52, 26.96], [0.26, 15.0, 27.7], [4.42, 10.83, 27.76], [3.1, 9.08, 28.53], [1.62, 13.34, 28.72], [-3.53, 12.45, 15.31]]}, "run_times": ["search for forms and paths on the learned potential PET-MAD (145 atoms): 1,576 s on 16 vCPUs (Intel Xeon).", "r²SCAN relaxations of forms, paths and saddles in the DFT code, 137 runs (145 to 217 atoms): 57 to 2,229 s each on 8 vCPUs (AMD EPYC, Intel Xeon).", "search for forms and paths on the learned potential PET-MAD, 17 runs (145 to 217 atoms): 2 to 1,763 s each on 8 vCPUs (AMD EPYC, Intel Xeon).", "r²SCAN single point, with a search for lower electronic states, in the DFT code, 18 runs (145 to 217 atoms): 208 to 1,126 s each on 16 vCPUs (AMD EPYC, Intel Xeon).", "HSE06 stresses of the perfect crystal, for its lattice, in the DFT code (2 atoms): 7 s on 16 vCPUs (AMD EPYC).", "HSE06 single point, with a search for lower electronic states, in the DFT code, 5 runs (145 to 217 atoms): 30 to 42 s each on one H100.", "r²SCAN electronic permittivity of the perfect crystal (2 atoms): 3 s on 16 vCPUs (AMD EPYC).", "DD-PBE0 stresses of the perfect crystal, for its lattice, in the DFT code (2 atoms): 12 s on 16 vCPUs (AMD EPYC).", "DD-PBE0 single point, with a search for lower electronic states, in the DFT code, 4 runs (145 atoms): 33 to 36 s each on one H100.", "PBEsol stresses of the perfect crystal, for its lattice, in the DFT code (2 atoms): 3 s on 16 vCPUs (AMD EPYC).", "PBEsol single point, with a search for lower electronic states, in the DFT code, 4 runs (145 atoms): 282 to 350 s each on 8 vCPUs (AMD EPYC).", "r²SCAN single point, with a search for lower electronic states, in the DFT code (144 atoms): 13 s on one H200.", "HSE06 single point, with a search for lower electronic states, in the DFT code, 3 runs (144 to 217 atoms): 33 to 42 s each on one H200.", "DD-PBE0 single point, with a search for lower electronic states, in the DFT code, 4 runs (144 to 217 atoms): 33 to 49 s each on one H200.", "PBEsol single point, with a search for lower electronic states, in the DFT code, in which at least one calculation stopped for want of memory: 327 s on 8 vCPUs (AMD EPYC).", "PBEsol single point, with a search for lower electronic states, in the DFT code, 4 runs (144 to 217 atoms): 12 to 15 s each on one H200.", "r²SCAN band edges of the perfect crystal (2 atoms): 3 s on 16 vCPUs (AMD EPYC).", "HSE06 band edges of the perfect crystal (2 atoms): 5 s on 16 vCPUs (AMD EPYC).", "DD-PBE0 band edges of the perfect crystal (2 atoms): 6 s on 16 vCPUs (AMD EPYC).", "PBEsol band edges of the perfect crystal (2 atoms): 3 s on 16 vCPUs (AMD EPYC).", "r²SCAN single point, with a search for lower electronic states, in the DFT code (216 atoms): 17 s on one H100."]}